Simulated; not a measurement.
{"material": "P-4m2 InGaAs₂(100) [zincblende (110)] on Fm-3m CaTe(100)", "family": "junctions of semiconductors and insulators", "design": {"substrate": "CaTe", "film": "InGaAs2", "fit": 1}, "method": "One abrupt interface between two stoichiometric slabs in vacuum, at 0 K, with the film strained to the substrate. Indices are on the axes of each space group's standard setting. Each crystal was relaxed beforehand in r²SCAN+rVV10 in VASP. The learned potential PET-MAD ranked its faces and endings, and with D3 chose the arrangement, and but for magnetic metals and some other magnets set the film's thinning and inner displacements and each slab's far face, which DFT holds as they are. r²SCAN+rVV10 in our DFT code (PAW, 480 eV, dipole correction) relaxed up to 6 Å on each side of the interface, and the same atoms of each slab alone, for up to three pairs of endings. The values are those of the pair with the highest work of separation less the cost of its two cuts, which is the potential's less what the bare slabs gain in DFT. Band edges are those of the unstrained bulk crystals in HSE06, plus any spin–orbit shift from r²SCAN in VASP, lined up by the atoms' potentials in each slab's middle, and followed to the interface along any field there.", "check_against_measurements": {"summary": "The valence offsets were compared with published measurements on 103 pairs, whatever face was measured, and the conduction offsets on 40, many of them derived from measured gaps. They were 0.91 and 0.93 eV off (root mean square). Half of the valence offsets were within 0.38 eV, but 19 missed by over 1 eV, and the worst by 3.9 eV. Sorted afterwards, those with a face that is said to be made neutral by a partly filled plane, or with a warning of a field, did no better than predicting no change, and those with a gap of over 6 eV were about 1.2 eV off. The work and the dipole are unchecked. About a fifth of the library was added after this comparison: most of its magnets, ordered alloys and semimetals, every crystal of over 24 atoms, and those with Pr, Nd or a noble gas.", "properties": {"valence offset": {"bar": "missed, with a mean error in a change of 0.92 eV, against a bar of 0.35 and 1.76 for predicting no change", "least_change_taken_as_resolved": "0.95 eV"}, "conduction offset": {"bar": "missed, with a mean error in a change of 0.70 eV, against a bar of 0.35 and 1.42 for predicting no change", "least_change_taken_as_resolved": "0.95 eV"}}}, "known_limit": "Our DFT code often warns that a k-mesh, which is shifted off Γ, lacks the crystal's symmetry. For 107 bulk crystals with that warning, the HSE06 gaps were within 0.1 eV of VASP's. Its effect on the slabs is untested.", "warnings": ["Under this face, InGaAs₂'s ordered cell has planes with unlike shares of In and Ga, where a random alloy's are alike. So its bare levels and the values belong to this ordering and ending, and needn't be the alloy's.", "InGaAs₂ is a small ordered cell, which stands for a crystal whose mixed atoms are usually disordered. Its gap and band edges may differ from a random one's by a few tenths of an eV.", "Nothing tests how far the two crystals would react in time, or whether this interface could be grown. Other faces, endings or oxygen contents can give very different values."], "substrate": {"formula": "CaTe", "space_group": "Fm-3m", "lattice_lengths_A": [6.36, 6.36, 6.36], "face": "(100)", "cells_in_the_ending": 1, "outer_planes_before_relaxing": "CaTe, CaTe at 3.2 Å", "on_the_relaxed_bare_face": "each element's outermost atom lies at a depth of 0.0 Å for Te and 0.2 Å for Ca", "hse06_gap_eV": 2.02, "r2scan_rvv10_gap_without_spin_orbit_coupling_eV": 1.9, "spin_orbit_coupling_included": true, "bare_ionisation_energy_eV": 4.66, "bare_electron_affinity_eV": 2.64}, "film": {"formula": "InGaAs2", "space_group": "P-4m2", "lattice_lengths_A": [4.129, 4.129, 5.929], "face": "(100)", "cells_in_the_ending": 1, "outer_planes_before_relaxing": "InAs, GaAs at 2.1 Å", "on_the_relaxed_bare_face": "each element's outermost atom lies at a depth of 0.0 Å for As, 0.7 Å for In and 2.2 Å for Ga", "note": "The lattice lengths are the unstrained crystal's, and the bare levels the strained film's.", "hse06_gap_eV": 0.56, "r2scan_rvv10_gap_without_spin_orbit_coupling_eV": 0.33, "spin_orbit_coupling_included": true, "bare_ionisation_energy_eV": 4.94, "bare_electron_affinity_eV": 4.38}, "fit": "5 cells of InGaAs₂(100) on 6 of CaTe(100), with [02-1] along [01-3], in 121.3 Å² and 192 atoms; the film is strained by +1.8% and −2.6% in the plane and −0.1% along its normal", "values": {"valence_offset_eV": 0.45, "conduction_offset_eV": -1.02, "work_of_separation_J_per_m2": 0.36, "shortest_distance_across_A": 2.96, "interface_dipole_eV": 0.73, "alignment": "straddling (type I), with the lower conduction edge in InGaAs₂ and the higher valence edge in InGaAs₂"}, "standard_errors": {}, "definitions": {"valence_offset_eV": "The film's valence edge less the substrate's.", "conduction_offset_eV": "The film's conduction edge less the substrate's.", "work_of_separation_J_per_m2": "The energy to part the interface into two relaxed slabs, with the film still strained.", "shortest_distance_across_A": "The shortest distance between an atom of the substrate and one of the film.", "interface_dipole_eV": "How far joining raises the film's levels against the substrate's, from where a common vacuum level puts them."}, "search": ["the learned potential PET-MAD, with D3's dispersion, relaxed 32 placings of 2 pairs of endings, and has a work of separation of 0.32 J/m² for this one", "CaTe ends, before relaxing and in one cell of its face, in CaTe, CaTe at 3.2 Å", "InGaAs₂ ends, before relaxing and in one cell of its face, in InAs, GaAs at 2.1 Å", "InGaAs₂'s indices are on its ordered cell's axes, and its (100) is the (110) face of its parent zincblende"], "other_endings": ["in the same DFT with InGaAs₂ ending in GaAs, InAs at 2.1 Å, which ranks 0.08 J/m² behind: valence offset +0.15 eV, conduction offset −1.32 eV, dipole +0.65 eV and work of separation 0.28 J/m², with a bare ionisation energy of 5.16 eV for InGaAs₂ and Ga–Te nearest across (its joined cell's furthest atom, of Ga, moved 0.72 Å)"], "bonding": "shortest distance across 2.96 Å (As–Ca, the film's atom first); contacts within 1.17 times their covalent radii and 0.7 Å of both atoms' shortest: As–Ca 4.1 per nm² at 2.96–3.38 Å, In–Te 1.6 per nm² at 3.08–3.17 Å, In–Ca 0.8 per nm² at 3.58 Å", "structure": {"cell_A": [[4.497, 8.994, 0.0], [-8.994, 8.994, 0.0], [0.0, 0.0, 56.0]], "symbols": "Ca Te Ca Te Ca Te Ca Te Ca Te Ca Te Ca Te Ca Te Ca Te Ca Te Ca Te Ca Te Ca Te Ca Te Ca Te Ca Te Ca Te Ca Te Ca Te Ca Te Ca Te Ca Te Ca Te Ca Te Ca Te Ca Te Ca Te Ca Te Ca Te Ca Te Ca Te Ca Te Ca Te Ca Te Ca Te Ca Te Ga As In As Ga As In As Ga As In As Ga As In As Ga As In As Ga As In As Ga As In As Ga As In As Ga As In As Ga As In As Ga As In As Ga As In As Ga As In As Ga As In As Ga As In As Ga As In As Ga As In As Ga As In As Ga As In As Ga As In As Ga As In As Ga As In As Ga As In As Ga As In As Ga As In As Ga As In As Ga As In As Ga As In As Ga As In As Ga As In As", "substrate_atoms": 72, "positions_from_the_learned_potential_A": [[-2.24, 6.74, 7.19], [-4.49, 4.5, 7.02], [-4.49, 4.5, 10.23], [-2.25, 6.75, 10.28], [-2.25, 6.75, 13.43], [-0.0, 13.49, 13.43], [-0.0, 13.49, 16.61], [-2.25, 6.75, 16.61], [-2.25, 6.72, 19.85], [-4.44, 4.48, 19.75], [0.05, 13.36, 22.89], [-2.28, 6.64, 23.29], [-2.24, 11.24, 7.19], [-4.49, 8.99, 7.02], [-4.49, 9.0, 10.23], [-2.25, 11.24, 10.28], [-2.25, 11.24, 13.43], [-4.5, 8.99, 13.43], [-4.5, 8.99, 16.61], [-2.25, 11.24, 16.61], [-2.29, 11.29, 19.76], [-4.47, 8.98, 19.87], [-4.46, 8.92, 23.21], [-2.33, 11.42, 22.83], [-6.74, 6.74, 7.19], [-4.49, 13.49, 7.02], [-4.49, 13.49, 10.23], [-6.74, 6.75, 10.28], [-2.25, 15.74, 13.43], [-4.5, 13.49, 13.43], [-4.5, 13.49, 16.61], [-2.25, 15.74, 16.61], [-2.21, 15.7, 19.75], [-4.57, 13.53, 19.8], [-4.58, 13.7, 23.03], [-2.21, 15.64, 22.79], [-6.74, 11.24, 7.19], [-8.99, 8.99, 7.02], [-8.99, 9.0, 10.23], [-6.74, 11.24, 10.28], [-6.75, 11.24, 13.43], [0.0, 0.0, 13.43], [0.0, 0.0, 16.61], [-6.75, 11.24, 16.61], [-6.68, 11.23, 19.86], [-8.94, 8.97, 19.74], [-8.89, 8.89, 22.81], [-6.61, 11.24, 23.32], [2.25, 6.74, 7.19], [0.0, 4.5, 7.02], [0.01, 4.5, 10.23], [2.25, 6.75, 10.28], [2.25, 6.75, 13.43], [0.0, 4.5, 13.43], [0.0, 4.5, 16.61], [2.25, 6.75, 16.61], [2.19, 6.79, 19.78], [0.03, 4.49, 19.8], [0.04, 4.41, 22.98], [2.03, 6.92, 22.93], [-2.24, 2.25, 7.19], [0.0, 8.99, 7.02], [0.01, 9.0, 10.23], [-2.25, 2.25, 10.28], [2.25, 11.24, 13.43], [0.0, 8.99, 13.43], [0.0, 8.99, 16.61], [2.25, 11.24, 16.61], [-2.21, 2.22, 19.75], [-0.07, 9.01, 19.81], [-0.08, 9.25, 22.98], [-2.06, 2.14, 22.79], [-2.01, 8.5, 48.19], [0.29, 8.4, 48.98], [0.94, 7.09, 46.75], [-2.81, 10.1, 46.55], [-2.18, 8.84, 44.51], [0.25, 8.47, 44.58], [0.95, 7.06, 42.48], [-2.81, 10.08, 42.48], [-2.19, 8.86, 40.42], [0.24, 8.5, 40.42], [0.95, 7.06, 38.36], [-2.81, 10.08, 38.36], [-2.19, 8.86, 36.3], [0.24, 8.5, 36.3], [0.95, 7.06, 34.23], [-2.81, 10.08, 34.23], [-2.19, 8.86, 32.17], [0.24, 8.5, 32.17], [0.91, 7.14, 30.03], [-2.78, 10.07, 30.11], [-2.26, 8.86, 28.01], [0.23, 8.52, 27.84], [1.22, 6.74, 26.13], [-2.88, 9.91, 25.9], [-4.71, 13.9, 48.19], [-2.41, 13.8, 48.98], [-1.76, 12.49, 46.75], [-5.51, 15.5, 46.55], [-4.88, 14.24, 44.51], [-2.44, 13.87, 44.58], [-1.75, 12.46, 42.48], [-5.5, 15.48, 42.48], [-4.88, 14.26, 40.42], [-2.46, 13.9, 40.42], [-1.75, 12.46, 38.36], [-5.5, 15.48, 38.36], [-4.88, 14.26, 36.3], [-2.46, 13.9, 36.3], [-1.75, 12.46, 34.23], [-5.5, 15.48, 34.23], [-4.88, 14.26, 32.17], [-2.46, 13.9, 32.17], [-1.72, 12.46, 30.13], [-5.54, 15.52, 30.17], [-4.86, 14.31, 28.16], [-2.45, 13.93, 28.08], [-1.7, 12.13, 26.38], [-5.26, 15.26, 25.95], [1.58, 10.3, 48.19], [-0.61, 1.2, 48.98], [-4.46, 17.89, 46.75], [0.78, 11.9, 46.55], [1.42, 10.64, 44.51], [-0.65, 1.27, 44.58], [-4.45, 17.86, 42.48], [0.79, 11.88, 42.48], [1.41, 10.66, 40.42], [-0.66, 1.31, 40.42], [-4.45, 17.86, 38.36], [0.79, 11.88, 38.36], [1.41, 10.66, 36.3], [-0.66, 1.31, 36.3], [-4.45, 17.86, 34.23], [0.79, 11.88, 34.23], [1.41, 10.66, 32.17], [-0.66, 1.31, 32.17], [-4.45, 17.88, 30.12], [0.81, 11.86, 30.1], [1.32, 10.74, 27.94], [-0.72, 1.36, 28.03], [-4.2, 17.52, 26.54], [0.76, 11.84, 25.78], [-5.61, 6.71, 48.19], [-3.31, 6.6, 48.98], [-2.66, 5.29, 46.75], [-6.41, 8.3, 46.55], [-5.78, 7.04, 44.51], [-3.34, 6.67, 44.58], [-2.65, 5.26, 42.48], [-6.4, 8.28, 42.48], [-5.78, 7.06, 40.42], [-3.36, 6.71, 40.42], [-2.65, 5.26, 38.36], [-6.4, 8.28, 38.36], [-5.78, 7.06, 36.3], [-3.36, 6.71, 36.3], [-2.65, 5.26, 34.23], [-6.4, 8.28, 34.23], [-5.78, 7.06, 32.17], [-3.36, 6.71, 32.17], [-2.65, 5.26, 30.1], [-6.4, 8.29, 30.13], [-5.76, 7.11, 28.06], [-3.35, 6.68, 28.02], [-2.54, 5.19, 26.04], [-6.26, 8.2, 25.93], [0.68, 3.11, 48.19], [-6.01, 12.0, 48.98], [-5.36, 10.69, 46.75], [-0.11, 4.7, 46.55], [0.52, 3.44, 44.51], [-6.04, 12.07, 44.58], [-5.35, 10.66, 42.48], [-0.11, 4.69, 42.48], [0.51, 3.47, 40.42], [-6.06, 12.1, 40.42], [-5.35, 10.66, 38.36], [-0.11, 4.69, 38.36], [0.51, 3.47, 36.3], [-6.06, 12.1, 36.3], [-5.35, 10.66, 34.23], [-0.11, 4.69, 34.23], [0.51, 3.47, 32.17], [-6.06, 12.1, 32.17], [-5.32, 10.66, 30.12], [-0.11, 4.72, 30.13], [0.49, 3.51, 28.08], [-6.08, 12.19, 28.12], [-5.39, 10.6, 26.24], [-0.05, 4.51, 25.93]], "relaxed_positions_A": [[-2.24, 6.74, 7.19], [-4.49, 4.5, 7.02], [-4.49, 4.5, 10.23], [-2.25, 6.75, 10.28], [-2.25, 6.75, 13.43], [0.0, 13.49, 13.43], [0.0, 13.49, 16.61], [-2.25, 6.75, 16.61], [-2.25, 6.73, 19.82], [-4.45, 4.49, 19.75], [0.06, 13.38, 22.86], [-2.27, 6.65, 23.33], [-2.24, 11.24, 7.19], [-4.49, 8.99, 7.02], [-4.49, 9.0, 10.23], [-2.25, 11.24, 10.28], [-2.25, 11.24, 13.43], [-4.5, 8.99, 13.43], [-4.5, 8.99, 16.61], [-2.25, 11.24, 16.61], [-2.29, 11.3, 19.75], [-4.47, 8.99, 19.88], [-4.46, 8.91, 23.19], [-2.33, 11.43, 22.85], [-6.74, 6.74, 7.19], [-4.49, 13.49, 7.02], [-4.49, 13.49, 10.23], [-6.74, 6.75, 10.28], [-2.25, 15.74, 13.43], [-4.5, 13.49, 13.43], [-4.5, 13.49, 16.61], [-2.25, 15.74, 16.61], [-2.22, 15.71, 19.74], [-4.57, 13.53, 19.81], [-4.56, 13.7, 23.04], [-2.2, 15.65, 22.8], [-6.74, 11.24, 7.19], [-8.99, 8.99, 7.02], [-8.99, 9.0, 10.23], [-6.74, 11.24, 10.28], [-6.75, 11.24, 13.43], [0.0, 0.0, 13.43], [0.0, 0.0, 16.61], [-6.75, 11.24, 16.61], [-6.69, 11.23, 19.83], [-8.94, 8.98, 19.74], [-8.9, 8.91, 22.81], [-6.61, 11.24, 23.36], [2.25, 6.74, 7.19], [0.0, 4.5, 7.02], [0.01, 4.5, 10.23], [2.25, 6.75, 10.28], [2.25, 6.75, 13.43], [0.0, 4.5, 13.43], [0.0, 4.5, 16.61], [2.25, 6.75, 16.61], [2.19, 6.79, 19.77], [0.03, 4.49, 19.81], [0.05, 4.41, 22.98], [2.03, 6.93, 22.95], [-2.24, 2.25, 7.19], [0.0, 8.99, 7.02], [0.01, 9.0, 10.23], [-2.25, 2.25, 10.28], [2.25, 11.24, 13.43], [0.0, 8.99, 13.43], [0.0, 8.99, 16.61], [2.25, 11.24, 16.61], [-2.22, 2.22, 19.73], [-0.07, 9.01, 19.82], [-0.08, 9.26, 23.0], [-2.07, 2.16, 22.79], [-2.02, 8.51, 48.2], [0.28, 8.4, 48.98], [0.94, 7.09, 46.76], [-2.82, 10.1, 46.55], [-2.18, 8.84, 44.52], [0.25, 8.47, 44.58], [0.95, 7.06, 42.49], [-2.81, 10.08, 42.49], [-2.19, 8.86, 40.42], [0.24, 8.51, 40.42], [0.95, 7.06, 38.36], [-2.81, 10.08, 38.36], [-2.19, 8.86, 36.3], [0.24, 8.51, 36.3], [0.95, 7.06, 34.24], [-2.81, 10.08, 34.24], [-2.19, 8.86, 32.17], [0.24, 8.51, 32.17], [0.91, 7.14, 30.02], [-2.78, 10.06, 30.12], [-2.28, 8.85, 28.02], [0.21, 8.52, 27.85], [1.22, 6.75, 26.12], [-2.87, 9.89, 25.9], [-4.72, 13.9, 48.2], [-2.41, 13.8, 48.98], [-1.76, 12.49, 46.76], [-5.51, 15.5, 46.55], [-4.88, 14.24, 44.52], [-2.45, 13.87, 44.58], [-1.75, 12.46, 42.49], [-5.51, 15.48, 42.49], [-4.89, 14.26, 40.42], [-2.46, 13.9, 40.42], [-1.75, 12.46, 38.36], [-5.51, 15.48, 38.36], [-4.89, 14.26, 36.3], [-2.46, 13.9, 36.3], [-1.75, 12.46, 34.24], [-5.51, 15.48, 34.24], [-4.89, 14.26, 32.17], [-2.46, 13.9, 32.17], [-1.72, 12.45, 30.12], [-5.54, 15.52, 30.17], [-4.85, 14.3, 28.17], [-2.45, 13.92, 28.08], [-1.72, 12.15, 26.31], [-5.26, 15.23, 25.96], [1.58, 10.3, 48.2], [-0.62, 1.2, 48.98], [-4.46, 17.89, 46.76], [0.78, 11.9, 46.55], [1.41, 10.64, 44.52], [-0.65, 1.27, 44.58], [-4.45, 17.86, 42.49], [0.79, 11.88, 42.49], [1.41, 10.66, 40.42], [-0.66, 1.31, 40.42], [-4.45, 17.86, 38.36], [0.79, 11.88, 38.36], [1.41, 10.66, 36.3], [-0.66, 1.31, 36.3], [-4.45, 17.86, 34.24], [0.79, 11.88, 34.24], [1.41, 10.66, 32.17], [-0.66, 1.31, 32.17], [-4.45, 17.88, 30.11], [0.81, 11.85, 30.11], [1.31, 10.74, 27.95], [-0.73, 1.35, 28.03], [-4.22, 17.51, 26.54], [0.76, 11.84, 25.79], [-5.61, 6.71, 48.2], [-3.31, 6.6, 48.98], [-2.66, 5.3, 46.76], [-6.41, 8.3, 46.55], [-5.78, 7.04, 44.52], [-3.35, 6.67, 44.58], [-2.65, 5.27, 42.49], [-6.41, 8.28, 42.49], [-5.79, 7.06, 40.42], [-3.36, 6.71, 40.42], [-2.65, 5.27, 38.36], [-6.41, 8.28, 38.36], [-5.79, 7.06, 36.3], [-3.36, 6.71, 36.3], [-2.65, 5.27, 34.24], [-6.41, 8.28, 34.24], [-5.79, 7.06, 32.17], [-3.36, 6.71, 32.17], [-2.65, 5.25, 30.11], [-6.41, 8.28, 30.13], [-5.76, 7.09, 28.07], [-3.35, 6.66, 28.02], [-2.53, 5.19, 26.02], [-6.26, 8.2, 25.95], [0.68, 3.11, 48.2], [-6.01, 12.0, 48.98], [-5.36, 10.69, 46.76], [-0.12, 4.71, 46.55], [0.51, 3.44, 44.52], [-6.05, 12.07, 44.58], [-5.35, 10.66, 42.49], [-0.11, 4.69, 42.49], [0.51, 3.47, 40.42], [-6.06, 12.1, 40.42], [-5.35, 10.66, 38.36], [-0.11, 4.69, 38.36], [0.51, 3.47, 36.3], [-6.06, 12.1, 36.3], [-5.35, 10.66, 34.24], [-0.11, 4.69, 34.24], [0.51, 3.47, 32.17], [-6.06, 12.1, 32.17], [-5.32, 10.65, 30.12], [-0.11, 4.72, 30.13], [0.49, 3.5, 28.08], [-6.08, 12.18, 28.12], [-5.38, 10.61, 26.21], [-0.04, 4.51, 25.94]], "largest_force_eV_per_A": 0.037}, "run_times": ["structure search with the learned potential PET-MAD and D3 (192 atoms): 252 s on 16 vCPUs (AMD EPYC).", "r²SCAN+rVV10 potentials and edges of a bulk crystal in our DFT code, 2 runs (2 to 4 atoms): 4 to 6 s each on 16 vCPUs (AMD EPYC).", "HSE06 band edges of a bulk crystal in our DFT code, 2 runs (2 to 4 atoms): 4 to 7 s each on 16 vCPUs (AMD EPYC).", "r²SCAN+rVV10 relaxation of a slab in our DFT code, 5 runs (72 to 192 atoms): 94 to 856 s each on 16 vCPUs (Intel Xeon).", "r²SCAN+rVV10 single point of a slab in our DFT code, 5 runs (72 to 192 atoms): 49 to 473 s each on 16 vCPUs (Intel Xeon)."]}